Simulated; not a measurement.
{"material": "Fd-3m PrMg₂(110) on Cmcm BaPdS₂(110)", "family": "metals on semiconductors and insulators", "design": {"substrate": "BaPdS2", "film": "PrMg2", "fit": 1}, "method": "Our DFT code. r²SCAN+rVV10 with PAW at 480 eV and a dipole correction, on two stoichiometric slabs that meet at one interface, in vacuum. A metal's slab is about 12 Å thick, and another's about 18 to 22 Å, or less in the densest crystals. The learned potential PET-MAD, with D3, thins the strained film, relaxes each slab's far face, and searches the placings of a few stored endings. It moves a magnetic metal, and some other magnets, only as a whole, and those thin as a usual metal does. For up to three pairs of endings, DFT then relaxes up to 6 Å on each side of the interface, with the rest of the film rigid, and the same atoms of each slab alone. The values are those of the pair with the highest work of separation less the cost of its two cuts, which is the potential's less what the bare slabs gain in DFT. Band edges are the unstrained bulk crystals' in HSE06, plus spin–orbit shifts from r²SCAN in VASP where an element is as heavy as Cu (in a magnet, only with Se, Br, Te or I). They are lined up by the atoms' potentials in each slab's middle, and followed to the interface along any field there. Where a metal's carriers enter r²SCAN's own bands, they are read just behind the relaxed atoms. The crystals were relaxed once beforehand in VASP's r²SCAN+rVV10, and PET-MAD ranked their faces.", "check_against_measurements": {"summary": "The barriers were compared with published measurements on 249 pairs, whatever face was measured and with a pair's two barriers related by its measured gap, and were 0.45 eV off for electrons and 0.53 for holes (root mean square), with the largest misses on wide gaps. Their differences between two substrates under one metal beat predicting none, though for electrons only narrowly without the gaps of over 5 eV, but those between two metals on one substrate didn't: they were 0.44 eV off against 0.38, though 70% of those measured at 0.2 eV or more had the right sign. The works were compared with those of 62 pairs, mostly from liquid drops on ceramics or glass and then raised by 28% (the median by which the solid metals' calculated surface energies exceed their liquids' measured surface tensions), and were 0.76 J/m² too high on average, most of all on nitrides, SiC and diamond, and their differences were worse than predicting none (1.04 against 0.54 J/m²). The dipole is unchecked. Where two metals' barriers were calculated to differ by 0.65 eV or more, the measured difference was typically a third of that, so a ranking of metals is the calculation's, and may not hold in real contacts. The 25 electron barriers that were calculated at 0.6 eV or less, with 1.5 eV or more for holes, were 0.5 eV too low on average. About a fifth of the library was added after this comparison: most of its magnets, ordered alloys and semimetals, every crystal of over 24 atoms, and those with Pr, Nd or a noble gas. Eleven electron barriers with those metals, seven of them Cr's, were then 0.77 eV off, or 0.43 without Cr on BN, which was 2.2 eV too low. Three more were stopped unfinished.", "properties": {"electron barrier": {"bar": "missed, with an error in a change of substrate of 0.63 eV, against a bar of 0.40 and 1.31 for predicting no change", "least_change_taken_as_resolved": "0.65 eV"}, "hole barrier": {"bar": "missed, with an error in a change of substrate of 0.80 eV, against a bar of 0.40 and 1.71 for predicting no change", "least_change_taken_as_resolved": "0.8 eV"}}, "failed": {"a barrier's change between two metals on one substrate": "an error of 0.44 eV, against a bar of 0.40 and 0.38 for predicting no change", "work of separation": "an error in a change of 1.04 J/m², against a bar of 0.45 and 0.54 for predicting no change"}}, "known_limit": "Against measurements of liquid metals on crystals with a gap, this method's works of separation did worse than predicting no change. They are those of ideal, clean faces, and can be many times the measured ones, above all on diamond, SiC and nitrides.", "no_result": "In the learned potential PET-MAD the two crystals' atoms mix at once, so the search found no abrupt interface.", "run_times": ["HSE06 band edges of a bulk crystal in our DFT code (8 atoms): 12 s on 16 vCPUs (AMD EPYC).", "r²SCAN+rVV10 potentials and edges of a bulk crystal in our DFT code (8 atoms): 9 s on 16 vCPUs (Intel Xeon)."]}